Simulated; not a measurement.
{"material": "Aea2 Si₂CN₄(100) on P-3m1 CaMg₂Bi₂(0001)", "family": "junctions of semiconductors and insulators", "design": {"substrate": "CaMg2Bi2", "film": "Si2CN4", "fit": 1}, "method": "One abrupt interface between two stoichiometric slabs in vacuum, at 0 K, with the film strained to the substrate. Indices are on the axes of each space group's standard setting. Each crystal was relaxed beforehand in r²SCAN+rVV10 in VASP. The learned potential PET-MAD ranked its faces and endings, and with D3 chose the arrangement, and but for magnetic metals and some other magnets set the film's thinning and inner displacements and each slab's far face, which DFT holds as they are. r²SCAN+rVV10 in our DFT code (PAW, 480 eV, dipole correction) relaxed up to 6 Å on each side of the interface, and the same atoms of each slab alone, for up to three pairs of endings. The values are those of the pair with the highest work of separation less the cost of its two cuts, which is the potential's less what the bare slabs gain in DFT. Band edges are those of the unstrained bulk crystals in HSE06, plus any spin–orbit shift, lined up by the atoms' potentials in each slab's middle, and followed to the interface along any field there. The spin–orbit shifts of CaMg₂Bi₂ are HSE06's own, on that build. They're how far the whole zone's edges move, against the mean potential, when the coupling is turned on.", "check_against_measurements": {"summary": "The valence offsets were compared with published measurements on 103 pairs, whatever face was measured, and the conduction offsets on 40, many of them derived from measured gaps. They were 0.91 and 0.93 eV off (root mean square). Half of the valence offsets were within 0.38 eV, but 19 missed by over 1 eV, and the worst by 3.9 eV. Sorted afterwards, those with a face that is said to be made neutral by a partly filled plane, or with a warning of a field, did no better than predicting no change, and those with a gap of over 6 eV were about 1.2 eV off. The work and the dipole are unchecked. About a fifth of the library was added after this comparison: most of its magnets, ordered alloys and semimetals, every crystal of over 24 atoms, and those with Pr, Nd or a noble gas.", "properties": {"valence offset": {"bar": "missed, with a mean error in a change of 0.92 eV, against a bar of 0.35 and 1.76 for predicting no change", "least_change_taken_as_resolved": "0.95 eV"}, "conduction offset": {"bar": "missed, with a mean error in a change of 0.70 eV, against a bar of 0.35 and 1.42 for predicting no change", "least_change_taken_as_resolved": "0.95 eV"}}}, "known_limit": "Our DFT code often warns that a k-mesh, which is shifted off Γ, lacks the crystal's symmetry. For 107 bulk crystals with that warning, the HSE06 gaps were within 0.1 eV of VASP's. Its effect on the slabs is untested.", "warnings": ["Nothing tests how far the two crystals would react in time, or whether this interface could be grown. Other faces, endings or oxygen contents can give very different values."], "caution": "Some of these results are doubtful; see the notes after them.", "substrate": {"formula": "CaMg2Bi2", "space_group": "P-3m1", "lattice_lengths_A": [4.734, 4.734, 7.651], "face": "(0001)", "cells_in_the_ending": 1, "outer_planes_before_relaxing": "Mg, Bi at 1.0 Å, Ca at 2.8 Å", "on_the_relaxed_bare_face": "each element's outermost atom lies at a depth of 0.0 Å for Mg, 0.6 Å for Bi and 2.6 Å for Ca", "hse06_gap_eV": 0.5, "r2scan_rvv10_gap_without_spin_orbit_coupling_eV": 1.05, "spin_orbit_coupling_included": true, "bare_ionisation_energy_eV": 3.22, "bare_electron_affinity_eV": 2.72}, "film": {"formula": "Si2CN4", "space_group": "Aea2", "lattice_lengths_A": [5.447, 13.937, 4.835], "face": "(100)", "cells_in_the_ending": 1, "outer_planes_before_relaxing": "SiN, CN₂ at 0.7 Å, SiN at 1.3 Å, SiN at 2.8 Å", "on_the_relaxed_bare_face": "each element's outermost atom lies at a depth of 0.0 Å for N, 0.3 Å for C and 0.4 Å for Si", "note": "The lattice lengths are the unstrained crystal's, and the bare levels the strained film's.", "hse06_gap_eV": 5.76, "r2scan_rvv10_gap_without_spin_orbit_coupling_eV": 4.9, "spin_orbit_coupling_included": false, "bare_ionisation_energy_eV": 7.63, "bare_electron_affinity_eV": 1.87}, "fit": "3 cells of Si₂CN₄(100) on 5 of CaMg₂Bi₂(0001), with [001] along [11-20], in 97.0 Å² and 222 atoms; the film is strained by −1.9% and −2.1% in the plane and +2.1% along its normal", "values": {"valence_offset_eV": -3.15, "conduction_offset_eV": 2.12, "work_of_separation_J_per_m2": 1.12, "shortest_distance_across_A": 1.98, "interface_dipole_eV": 1.27, "alignment": "straddling (type I), with the lower conduction edge in CaMg₂Bi₂ and the higher valence edge in CaMg₂Bi₂"}, "standard_errors": {}, "definitions": {"valence_offset_eV": "The film's valence edge less the substrate's.", "conduction_offset_eV": "The film's conduction edge less the substrate's.", "work_of_separation_J_per_m2": "The energy to part the interface into two relaxed slabs, with the film still strained.", "shortest_distance_across_A": "The shortest distance between an atom of the substrate and one of the film.", "interface_dipole_eV": "How far joining raises the film's levels against the substrate's, from where a common vacuum level puts them."}, "search": ["the learned potential PET-MAD, with D3's dispersion, relaxed 32 placings, and has a work of separation of 1.18 J/m² for this one", "CaMg₂Bi₂ ends, before relaxing and in one cell of its face, in Mg, Bi at 1.0 Å, Ca at 2.8 Å", "Si₂CN₄ ends, before relaxing and in one cell of its face, in SiN, CN₂ at 0.7 Å, SiN at 1.3 Å, SiN at 2.8 Å"], "other_endings": [], "bonding": "shortest distance across 1.98 Å (N–Mg, the film's atom first); contacts within 1.17 times their covalent radii and 0.7 Å of both atoms' shortest: N–Mg 6.2 per nm² at 1.98–2.22 Å, Si–Bi 3.1 per nm² at 2.75–2.84 Å", "structure": {"cell_A": [[4.734, 0.0, 0.0], [-2.367, 20.499, 0.0], [0.0, 0.0, 53.76]], "symbols": "Mg Bi Ca Bi Mg Mg Bi Ca Bi Mg Mg Bi Ca Bi Mg Mg Bi Ca Bi Mg Mg Bi Ca Bi Mg Mg Bi Ca Bi Mg Mg Bi Ca Bi Mg Mg Bi Ca Bi Mg Mg Bi Ca Bi Mg Mg Bi Ca Bi Mg Mg Bi Ca Bi Mg Mg Bi Ca Bi Mg Mg Bi Ca Bi Mg Mg Bi Ca Bi Mg Mg Bi Ca Bi Mg N Si N C N Si N N Si N C N Si N N Si N C N Si N N Si N C N Si N N Si N C N Si N N Si N C N Si N N Si N C N Si N N Si N C N Si N N Si N C N Si N N Si N C N Si N N Si N C N Si N N Si N C N Si N N Si N C N Si N N Si N C N Si N N Si N C N Si N N Si N C N Si N N Si N C N Si N N Si N C N Si N N Si N C N Si N N Si N C N Si N N Si N C N Si N", "substrate_atoms": 75, "positions_from_the_learned_potential_A": [[2.37, 1.37, 6.77], [0.0, 2.74, 7.39], [0.0, 0.0, 9.35], [2.37, 1.37, 11.21], [0.0, 2.73, 12.21], [2.37, 1.37, 14.18], [0.0, 2.73, 15.17], [0.0, 0.0, 17.02], [2.37, 1.37, 18.86], [0.0, 2.73, 19.86], [2.37, 1.37, 21.83], [0.06, 2.74, 22.93], [-2.2, 20.36, 24.68], [2.9, 1.06, 26.84], [0.54, 2.52, 27.71], [-0.0, 5.47, 6.77], [2.37, 6.84, 7.39], [2.37, 4.1, 9.35], [0.0, 5.47, 11.21], [2.37, 6.83, 12.21], [0.0, 5.47, 14.18], [2.37, 6.83, 15.17], [2.37, 4.1, 17.02], [0.0, 5.47, 18.86], [2.37, 6.83, 19.86], [0.0, 5.47, 21.83], [2.39, 6.81, 22.85], [2.65, 4.13, 24.94], [0.54, 5.55, 27.01], [2.93, 7.18, 27.32], [2.37, 9.57, 6.77], [0.0, 10.94, 7.39], [0.0, 8.2, 9.35], [2.37, 9.57, 11.21], [0.0, 10.93, 12.21], [2.37, 9.57, 14.18], [0.0, 10.93, 15.17], [0.0, 8.2, 17.02], [2.37, 9.57, 18.86], [0.0, 10.93, 19.86], [2.37, 9.57, 21.83], [-0.07, 10.94, 22.76], [0.06, 8.28, 24.64], [2.27, 9.73, 26.36], [-0.14, 11.11, 27.3], [-0.0, 13.67, 6.77], [2.37, 15.04, 7.39], [2.37, 12.3, 9.35], [0.0, 13.67, 11.21], [2.37, 15.03, 12.21], [0.0, 13.67, 14.18], [2.37, 15.03, 15.17], [2.37, 12.3, 17.02], [0.0, 13.67, 18.86], [2.37, 15.03, 19.86], [0.0, 13.67, 21.83], [2.32, 15.03, 22.8], [2.12, 12.27, 24.55], [-0.75, 13.82, 26.46], [1.6, 15.12, 27.42], [2.37, 17.77, 6.77], [0.0, 19.14, 7.39], [0.0, 16.4, 9.35], [2.37, 17.77, 11.21], [0.0, 19.13, 12.21], [2.37, 17.77, 14.18], [0.0, 19.13, 15.17], [0.0, 16.4, 17.02], [2.37, 17.77, 18.86], [0.0, 19.13, 19.86], [2.37, 17.77, 21.83], [0.04, 19.15, 22.77], [-0.13, 16.49, 24.62], [2.17, 17.7, 26.3], [-0.87, 19.08, 28.01], [3.11, 1.34, 46.99], [1.6, 1.61, 46.52], [0.8, 3.06, 46.56], [1.08, 4.24, 46.67], [1.24, 19.08, 46.8], [3.77, 0.13, 46.07], [0.71, 0.38, 45.77], [3.1, 0.01, 44.44], [-0.94, 20.17, 44.35], [-1.26, 18.52, 44.31], [3.55, 3.72, 43.9], [3.56, 2.58, 43.51], [3.81, 0.93, 43.18], [0.73, 0.52, 43.02], [3.11, 0.58, 41.65], [1.45, 0.95, 41.53], [1.12, 2.56, 41.23], [1.18, 3.72, 40.97], [1.13, 18.54, 40.7], [1.45, 20.16, 40.39], [0.74, 0.02, 40.27], [3.11, 0.01, 38.87], [-0.92, 20.16, 38.75], [-1.23, 18.54, 38.46], [3.54, 3.72, 38.18], [3.5, 2.55, 37.91], [3.81, 0.94, 37.61], [0.74, 0.59, 37.49], [3.11, 0.58, 36.09], [1.45, 0.95, 35.97], [1.12, 2.56, 35.67], [1.18, 3.72, 35.41], [1.13, 18.54, 35.14], [1.45, 20.16, 34.83], [0.74, 0.02, 34.7], [3.08, 0.08, 33.31], [-0.96, 20.29, 33.15], [-1.31, 18.74, 32.56], [3.44, 3.88, 32.59], [3.3, 2.69, 32.51], [3.73, 1.12, 32.13], [0.69, 0.88, 32.02], [3.0, 0.78, 30.58], [1.32, 1.0, 30.43], [0.93, 2.62, 29.81], [1.16, 3.79, 30.14], [0.71, 18.76, 29.37], [1.34, 20.42, 29.27], [-1.73, 20.45, 29.3], [-1.62, 15.01, 46.99], [1.6, 15.27, 46.52], [0.8, 16.73, 46.56], [1.08, 17.91, 46.67], [-1.12, 12.25, 46.8], [-0.96, 13.79, 46.07], [0.71, 14.05, 45.77], [3.1, 13.67, 44.44], [1.43, 13.34, 44.35], [1.1, 11.68, 44.31], [-1.19, 17.38, 43.9], [-1.18, 16.25, 43.51], [-0.92, 14.6, 43.18], [0.73, 14.18, 43.02], [-1.63, 14.25, 41.65], [1.45, 14.61, 41.53], [1.12, 16.22, 41.23], [1.18, 17.38, 40.97], [-1.23, 11.71, 40.7], [-0.92, 13.32, 40.39], [0.74, 13.69, 40.27], [3.11, 13.68, 38.87], [1.45, 13.32, 38.75], [1.14, 11.71, 38.46], [-1.2, 17.38, 38.18], [-1.24, 16.22, 37.91], [-0.92, 14.61, 37.61], [0.74, 14.25, 37.49], [-1.63, 14.25, 36.09], [1.45, 14.61, 35.97], [1.12, 16.22, 35.67], [1.18, 17.38, 35.41], [-1.23, 11.71, 35.14], [-0.92, 13.32, 34.83], [0.74, 13.69, 34.7], [-1.56, 13.74, 33.29], [1.5, 13.46, 33.17], [1.15, 11.92, 32.57], [-1.2, 17.55, 32.58], [-1.17, 16.35, 32.57], [-0.8, 14.76, 32.12], [0.88, 14.56, 32.01], [-1.46, 14.43, 30.55], [1.64, 14.95, 30.51], [1.54, 16.7, 30.36], [1.14, 17.71, 29.88], [-0.59, 11.89, 29.32], [-0.6, 13.67, 29.22], [0.95, 14.3, 29.15], [0.74, 8.17, 46.99], [-0.76, 8.44, 46.52], [3.17, 9.89, 46.56], [3.45, 11.08, 46.67], [1.24, 5.41, 46.8], [1.41, 6.96, 46.07], [3.08, 7.22, 45.77], [0.74, 6.84, 44.44], [3.8, 6.51, 44.35], [3.47, 4.85, 44.31], [1.18, 10.55, 43.9], [1.19, 9.42, 43.51], [1.44, 7.77, 43.18], [3.09, 7.35, 43.02], [0.74, 7.42, 41.65], [3.81, 7.78, 41.53], [3.49, 9.39, 41.23], [-1.19, 10.55, 40.97], [1.13, 4.88, 40.7], [1.45, 6.49, 40.39], [3.1, 6.86, 40.27], [0.74, 6.85, 38.87], [3.81, 6.49, 38.75], [3.51, 4.87, 38.46], [1.17, 10.55, 38.18], [1.13, 9.39, 37.91], [1.45, 7.77, 37.61], [3.11, 7.42, 37.49], [0.74, 7.42, 36.09], [3.81, 7.78, 35.97], [3.49, 9.39, 35.67], [-1.19, 10.55, 35.41], [1.13, 4.88, 35.14], [1.45, 6.49, 34.83], [3.1, 6.86, 34.7], [0.71, 6.92, 33.33], [3.78, 6.64, 33.16], [3.48, 5.08, 32.63], [1.1, 10.73, 32.6], [0.95, 9.54, 32.59], [1.36, 7.96, 32.16], [3.04, 7.72, 32.04], [0.61, 7.61, 30.62], [3.69, 8.0, 30.48], [3.53, 9.74, 30.24], [-0.93, 10.83, 29.86], [1.34, 4.94, 30.38], [1.4, 6.48, 29.57], [2.94, 7.09, 29.3]], "relaxed_positions_A": [[2.37, 1.37, 6.77], [0.0, 2.74, 7.39], [0.0, 0.0, 9.35], [2.37, 1.37, 11.21], [0.0, 2.73, 12.21], [2.37, 1.37, 14.18], [0.0, 2.73, 15.17], [0.0, 0.0, 17.02], [2.37, 1.37, 18.86], [0.0, 2.73, 19.86], [2.37, 1.37, 21.83], [0.07, 2.74, 22.96], [-2.26, 20.32, 24.67], [2.9, 1.12, 26.85], [0.54, 2.53, 27.75], [-0.0, 5.47, 6.77], [2.37, 6.84, 7.39], [2.37, 4.1, 9.35], [0.0, 5.47, 11.21], [2.37, 6.83, 12.21], [0.0, 5.47, 14.18], [2.37, 6.83, 15.17], [2.37, 4.1, 17.02], [0.0, 5.47, 18.86], [2.37, 6.83, 19.86], [0.0, 5.47, 21.83], [2.4, 6.81, 22.87], [2.59, 4.14, 24.87], [0.57, 5.54, 27.02], [2.96, 7.19, 27.3], [2.37, 9.57, 6.77], [0.0, 10.94, 7.39], [0.0, 8.2, 9.35], [2.37, 9.57, 11.21], [0.0, 10.93, 12.21], [2.37, 9.57, 14.18], [0.0, 10.93, 15.17], [0.0, 8.2, 17.02], [2.37, 9.57, 18.86], [0.0, 10.93, 19.86], [2.37, 9.57, 21.83], [-0.07, 10.93, 22.76], [0.09, 8.34, 24.65], [2.32, 9.77, 26.41], [-0.08, 11.12, 27.36], [-0.0, 13.67, 6.77], [2.37, 15.04, 7.39], [2.37, 12.3, 9.35], [0.0, 13.67, 11.21], [2.37, 15.03, 12.21], [0.0, 13.67, 14.18], [2.37, 15.03, 15.17], [2.37, 12.3, 17.02], [0.0, 13.67, 18.86], [2.37, 15.03, 19.86], [0.0, 13.67, 21.83], [2.32, 15.03, 22.8], [2.15, 12.26, 24.51], [-0.78, 13.79, 26.46], [1.58, 15.13, 27.41], [2.37, 17.77, 6.77], [0.0, 19.14, 7.39], [0.0, 16.4, 9.35], [2.37, 17.77, 11.21], [0.0, 19.13, 12.21], [2.37, 17.77, 14.18], [0.0, 19.13, 15.17], [0.0, 16.4, 17.02], [2.37, 17.77, 18.86], [0.0, 19.13, 19.86], [2.37, 17.77, 21.83], [0.03, 19.16, 22.77], [-0.22, 16.53, 24.69], [2.07, 17.74, 26.4], [-0.8, 19.06, 28.0], [3.12, 1.3, 46.98], [1.61, 1.56, 46.51], [0.81, 3.02, 46.55], [1.09, 4.2, 46.66], [1.25, 19.04, 46.79], [3.78, 0.08, 46.06], [0.72, 0.34, 45.76], [3.11, -0.04, 44.43], [-0.93, 20.13, 44.34], [-1.25, 18.47, 44.3], [3.56, 3.67, 43.89], [3.57, 2.54, 43.5], [3.82, 0.89, 43.17], [0.74, 0.47, 43.02], [3.11, 0.54, 41.64], [1.45, 0.9, 41.52], [1.13, 2.52, 41.23], [1.19, 3.67, 40.96], [1.14, 18.5, 40.69], [1.45, 20.11, 40.38], [0.75, -0.02, 40.26], [3.12, -0.03, 38.86], [-0.91, 20.11, 38.74], [-1.22, 18.5, 38.45], [3.55, 3.67, 38.17], [3.51, 2.51, 37.9], [3.82, 0.9, 37.6], [0.75, 0.54, 37.48], [3.11, 0.54, 36.08], [1.45, 0.9, 35.96], [1.13, 2.52, 35.66], [1.19, 3.67, 35.4], [1.14, 18.5, 35.13], [1.45, 20.11, 34.82], [0.75, -0.02, 34.7], [3.1, 0.03, 33.3], [-0.95, 20.25, 33.14], [-1.32, 18.71, 32.56], [3.45, 3.86, 32.61], [3.33, 2.66, 32.6], [3.75, 1.09, 32.13], [0.71, 0.85, 32.01], [3.04, 0.81, 30.58], [1.34, 1.01, 30.42], [0.93, 2.63, 29.85], [1.2, 3.8, 30.19], [0.73, 18.8, 29.43], [1.38, 20.45, 29.26], [-1.69, 20.48, 29.27], [-1.61, 14.96, 46.98], [1.61, 15.23, 46.51], [0.81, 16.68, 46.55], [1.09, 17.87, 46.66], [-1.12, 12.2, 46.79], [-0.95, 13.75, 46.06], [0.72, 14.01, 45.76], [3.11, 13.63, 44.43], [1.44, 13.3, 44.34], [1.11, 11.64, 44.3], [-1.18, 17.34, 43.89], [-1.17, 16.21, 43.5], [-0.91, 14.56, 43.17], [0.74, 14.14, 43.02], [-1.62, 14.21, 41.64], [1.45, 14.57, 41.52], [1.13, 16.18, 41.23], [1.19, 17.34, 40.96], [-1.22, 11.67, 40.69], [-0.91, 13.28, 40.38], [0.75, 13.65, 40.26], [3.12, 13.64, 38.86], [1.46, 13.28, 38.74], [1.15, 11.66, 38.45], [-1.19, 17.34, 38.17], [-1.23, 16.18, 37.9], [-0.91, 14.56, 37.6], [0.75, 14.21, 37.48], [-1.62, 14.21, 36.08], [1.45, 14.57, 35.96], [1.13, 16.18, 35.66], [1.19, 17.34, 35.4], [-1.22, 11.67, 35.13], [-0.91, 13.28, 34.82], [0.75, 13.65, 34.7], [-1.56, 13.7, 33.29], [1.5, 13.43, 33.15], [1.13, 11.9, 32.55], [-1.21, 17.51, 32.6], [-1.19, 16.31, 32.63], [-0.81, 14.74, 32.12], [0.88, 14.54, 32.01], [-1.47, 14.45, 30.55], [1.63, 14.97, 30.51], [1.53, 16.72, 30.38], [1.16, 17.75, 29.92], [-0.57, 11.91, 29.38], [-0.6, 13.68, 29.2], [0.94, 14.33, 29.15], [0.75, 8.13, 46.98], [-0.75, 8.4, 46.51], [3.18, 9.85, 46.55], [3.45, 11.03, 46.66], [1.25, 5.37, 46.79], [1.42, 6.92, 46.06], [3.09, 7.17, 45.76], [0.75, 6.8, 44.43], [3.81, 6.47, 44.34], [3.48, 4.81, 44.3], [1.19, 10.51, 43.89], [1.2, 9.37, 43.5], [1.45, 7.72, 43.17], [3.1, 7.31, 43.02], [0.75, 7.37, 41.64], [3.82, 7.74, 41.52], [3.5, 9.35, 41.23], [-1.18, 10.51, 40.96], [1.14, 4.83, 40.69], [1.45, 6.45, 40.38], [3.11, 6.82, 40.26], [0.75, 6.8, 38.86], [3.82, 6.45, 38.74], [3.52, 4.83, 38.45], [1.18, 10.51, 38.17], [1.14, 9.34, 37.9], [1.46, 7.73, 37.6], [3.12, 7.38, 37.48], [0.75, 7.37, 36.08], [3.82, 7.74, 35.96], [3.5, 9.35, 35.66], [-1.18, 10.51, 35.4], [1.14, 4.83, 35.13], [1.45, 6.45, 34.82], [3.11, 6.82, 34.7], [0.72, 6.88, 33.32], [3.79, 6.61, 33.14], [3.48, 5.05, 32.59], [1.08, 10.7, 32.6], [0.96, 9.5, 32.63], [1.37, 7.94, 32.15], [3.05, 7.7, 32.03], [0.62, 7.6, 30.61], [3.71, 8.01, 30.47], [3.53, 9.74, 30.25], [-0.92, 10.84, 29.89], [1.39, 4.95, 30.4], [1.43, 6.48, 29.56], [2.96, 7.1, 29.28]], "largest_force_eV_per_A": 0.073}, "notes_on_the_results": {"warnings": ["The comparison with measurements had no search of the whole zone, and took every spin–orbit shift from r²SCAN, so it doesn't test how the edges of CaMg₂Bi₂ are found here."]}, "run_times": ["structure search with the learned potential PET-MAD and D3 (222 atoms): 534 s on 16 vCPUs (Intel Xeon).", "r²SCAN+rVV10 potentials and edges of a bulk crystal in our DFT code, 2 runs (5 to 14 atoms): 5 s each on 16 vCPUs (AMD EPYC).", "HSE06 band edges of a bulk crystal in our DFT code, 2 runs (5 to 14 atoms): 15 to 16 s each on 16 vCPUs (AMD EPYC).", "r²SCAN+rVV10 relaxation of a slab in our DFT code, 3 runs (75 to 222 atoms): 128 to 1,423 s each on 16 vCPUs (Intel Xeon).", "r²SCAN+rVV10 single point of a slab in our DFT code, 3 runs (75 to 222 atoms): 112 to 578 s each on 16 vCPUs (Intel Xeon).", "HSE06 band edges of CaMg₂Bi₂, at listed points and over the zone, in our DFT code (5 atoms): 13 s on 16 vCPUs (AMD EPYC).", "HSE06 band edges of CaMg₂Bi₂ over the zone, without and with spin–orbit coupling, each started from r²SCAN, in our DFT code (5 atoms): 109 s on 16 vCPUs (Intel Xeon).", "HSE06 band edges of Si₂CN₄, at listed points and over the zone, in our DFT code (14 atoms): 15 s on 16 vCPUs (Intel Xeon)."]}